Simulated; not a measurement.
{"property": "local vibrational modes of a defect", "host": "zinc-blende InP", "formula": "InP", "defect": "O on a site of P paired with P on a site of In", "symbol": "O_P–P_In", "charge": "+3", "space_group_of_the_host": "F-43m", "series": ["Local modes of O on a site of P paired with another defect, in zinc-blende InP", "Local modes of O_P–P_In in zinc-blende InP, by charge", "Local modes of O_P–P_In(+3) across hosts"], "method": "Every value is calculated by DFT, and not measured, in the plane-wave PAW program VASP 6.6.1, and is in the meta-GGA r²SCAN unless it's under another method's name. The cell has 64 sites, on the lattice of r²SCAN in our DFT code, with a shifted 2×2×2 k-mesh, a cutoff of 500 eV and the PAW files In_d, O_GW_new and P_GW. Its charge has a uniform background, and its forces no correction for that. Each run began with a rough one in PBEsol, from neutral atoms, whose mismatch in charge can set off a BRMIX warning there. The form and spin that it starts from were the lowest at this charge in HSE06, in a search of many sites, shapes and spins in our DFT code, on an earlier build, in which this charge is stable for some Fermi levels. That leaves out states whose carrier spreads into the host's bands. Such a search misses a lower form in about 4% of cases. r²SCAN relaxed that start, and moved each light atom (O#2 and P#1) by ±0.02 Å along three axes. The other force constants began as the perfect supercell's in r²SCAN, with guessed springs for new bonds. Those that a local mode needs were then calculated, by further moves along it, until at least 95% of it lay along calculated moves. That analysis is by our own code. To compare methods, r²SCAN, the screened hybrid HSE06 and the GGAs PBEsol and RPBE were each set to relax the defect in a cell of 64 sites with one k-point, and to move it there along the highest of those modes, up to three (only the highest of a degenerate set), allowing for a small change in their shape. All keep that one lattice. Each method's own would change its values. There is no dispersion term, spin–orbit coupling, temperature or zero-point expansion of the lattice.", "lab_check": "For modes of heavier atoms, r²SCAN passed a check against 45 measured lines in semiconductors, with none in an oxide. It found no mode for one. Its harmonic values of the rest were 2.0% off on average and 9% at worst, and its changes between defects in one host were 8% off, with the right sign in 269 of the 270 that were over 3%. HSE06 was about 2% off, and PBEsol and RPBE 3 to 4% too low. Over both H and heavier atoms, 45 isotope shifts were 4.6% off. Most of the measured lines were read in abstracts, reviews and tables, and no mode in a gap of the host's bands was among them.", "known_error": "No larger cell was tried in this host. In silicon, a cell of this size with this k-mesh mostly gave wavenumbers up to 3% lower than one of 216 sites, and another structure for H beside Pt or Ag. Harder PAW files at 950 eV changed 115 defects' modes by 0.5% on average and 7% at most. Moving every atom changed three defects' by at most 0.2%. A mode near a band's edge can count as local in one cell and not in another, and one can be missed if it's weakly localised, above all in a gap, or if it lies mostly on a displaced neighbour. Under 1,000 cm⁻¹ HSE06's values, which come from its forces, are now and then rough. ", "definitions": "A local mode here lies outside the perfect crystal's phonon bands (over 1% above their top, or in a gap and 2.5% clear of them), and has at least 30% of its kinetic energy on the light atoms and their neighbours. The defect's other atoms may have modes of their own, which are given apart, and only where they were calculated and lie over 2% above the bands. The point group is that of the atoms within about 3 Å of the defect, to 0.05 Å. Modes that it makes degenerate are given as one, at their mean, since the cell's shape and its k-points can split them, and can lower the point group too. Wavenumbers are harmonic unless they're called anharmonic, and are for each element's commonest isotope. Whether a mode shows in infrared absorption or Raman scattering isn't calculated. A light atom's force constants and own wavenumbers are with every other atom held, along its three principal axes, and aren't lines of a spectrum. Its quartiles are those of the wavenumbers among which its kinetic energy along that axis is shared once all atoms move. Inside the host's bands these are rough, since they rest mostly on the perfect crystal's force constants, and are no sharp lines. A small v is a vacancy.", "notes": ["In the search this charge was not stable in r²SCAN, so it may not occur in equilibrium."], "structure_in_r²SCAN": {"shape": "One P lies on a 4-fold site of In, with 1 O at 1.51 Å and 3 P at 2.28 Å. One O lies between the sites, with 1 P at 1.51 Å. A 4-fold site of P is empty, 2.59 Å from the P and 1.08 Å from the O. Those two atoms are 1.51 Å apart.", "point_group": "C3v", "atoms_Å": {"P#1": "0.000 0.000 0.000", "O#2": "-0.872 0.872 -0.872", "P#3": "-1.268 -1.337 1.337", "P#4": "1.337 1.269 1.335", "P#5": "1.337 -1.336 -1.268"}, "largest_force_left_eV/Å": 0.01}, "electrons_in_r²SCAN": {"net_spin_μB": 0, "least_gap_within_one_spin_at_the_k_point_eV": 1.44, "energies_of_other_net_spins_above_it_unrelaxed_with_64_sites_and_one_k_point_eV": {"2 μB": 1.43}}, "top_of_the_host's_phonon_bands_in_r²SCAN": "341 cm⁻¹, from the force constants of a perfect cell of 216 sites. Those lack the long-range field of the longest longitudinal optical waves, which may lie higher, or in a gap. Without that field a gap among the optical bands can also close, and a mode in it then isn't listed.", "local_modes": [{"r²SCAN_wavenumber_cm⁻¹": 1079, "degeneracy": 1, "lies": "216% above the host's phonon bands", "motion": "It mainly stretches P#1–O#2.", "shares_of_its_kinetic_energy": {"O#2": 0.64, "P#1": 0.36}, "moves_for_a_longest_of_1": {"P#1": "0.31 -0.31 0.31", "O#2": "-0.58 0.58 -0.58"}, "changes_of_bonds_with_those_moves": {"P#1–O#2": 1.53, "P#1–P#3": -0.19, "P#1–P#4": -0.19, "P#1–P#5": -0.19}, "direction_of_O#2's_move": "0° from a ⟨111⟩ direction", "isotopes_in_r²SCAN": [{"change": "¹⁸O in place of ¹⁶O at O#2", "wavenumber_cm⁻¹": 1040, "shift_cm⁻¹": -39.3}], "by_method_with_64_sites_and_one_k_point_cm⁻¹": {"r²SCAN": 1078, "HSE06": 1112, "PBEsol": 1067, "RPBE": 1023}, "methods'_range_as_%_of_their_mean": 8.3}, {"r²SCAN_wavenumber_cm⁻¹": 412, "degeneracy": 2, "split_in_this_cell_into_cm⁻¹": [412, 412], "lies": "21% above the host's phonon bands", "shares_of_its_kinetic_energy": {"P#1": 0.65, "O#2": 0.08, "P#3": 0.08, "P#4": 0.08, "P#5": 0.08}, "isotopes_in_r²SCAN": [{"change": "¹⁸O in place of ¹⁶O at O#2", "wavenumber_cm⁻¹": 410, "shift_cm⁻¹": -1.8}], "by_method_with_64_sites_and_one_k_point_cm⁻¹": {"r²SCAN": 415, "HSE06": 431, "PBEsol": 404, "RPBE": 413}, "methods'_range_as_%_of_their_mean": 6.5}, {"r²SCAN_wavenumber_cm⁻¹": 361, "degeneracy": 1, "lies": "6% above the host's phonon bands, but so near them that the longest longitudinal optical waves, which the cell lacks, may reach it", "shares_of_its_kinetic_energy": {"P#3": 0.21, "P#4": 0.21, "P#5": 0.21, "P#1": 0.16, "O#2": 0.09}, "moves_for_a_longest_of_1": {"P#1": "-0.51 0.48 -0.50", "O#2": "-0.52 0.53 -0.52", "P#3": "0.29 -0.68 0.67", "P#4": "0.67 -0.27 0.69", "P#5": "0.66 -0.69 0.26"}, "changes_of_bonds_with_those_moves": {"P#1–P#3": 0.93, "P#1–P#4": 0.97, "P#1–P#5": 0.95}, "isotopes_in_r²SCAN": [{"change": "¹⁸O in place of ¹⁶O at O#2", "wavenumber_cm⁻¹": 359, "shift_cm⁻¹": -1.9}], "by_method_with_64_sites_and_one_k_point_cm⁻¹": {"r²SCAN": 359, "HSE06": 369, "PBEsol": 350, "RPBE": 355}, "methods'_range_as_%_of_their_mean": 5.4}, {"r²SCAN_wavenumber_cm⁻¹": 269, "degeneracy": 1, "lies": "in the gap between the host's phonon bands, from 179 to 295 cm⁻¹", "motion": "It's mostly a motion of other atoms, with under a tenth of its kinetic energy on O#2 and P#1.", "shares_of_its_kinetic_energy": {"P#3": 0.32, "P#5": 0.27, "P#4": 0.26}, "moves_for_a_longest_of_1": {"P#3": "-0.02 -0.72 -0.69", "P#4": "-0.64 0.01 0.64", "P#5": "0.65 0.65 -0.01"}}, {"r²SCAN_wavenumber_cm⁻¹": 245, "degeneracy": 2, "split_in_this_cell_into_cm⁻¹": [245, 244], "lies": "in the gap between the host's phonon bands, from 179 to 295 cm⁻¹", "shares_of_its_kinetic_energy": {"P#3": 0.21, "P#4": 0.21, "P#5": 0.2, "O#2": 0.19, "P#1": 0.07}, "isotopes_in_r²SCAN": [{"change": "¹⁸O in place of ¹⁶O at O#2", "wavenumber_cm⁻¹": 242, "shift_cm⁻¹": -2.7}]}], "modes_above_the_bands_on_the_defect's_other_atoms": [{"r²SCAN_wavenumber_cm⁻¹": 357, "atom_with_the_largest_share": "P (25%), 4.3 Å from the nearest light atom, with In at 2.49 Å, In at 2.55 Å, In at 2.55 Å and In at 2.59 Å"}, {"r²SCAN_wavenumber_cm⁻¹": 356, "atom_with_the_largest_share": "P (22%), 4.3 Å from the nearest light atom, with In at 2.49 Å, In at 2.55 Å, In at 2.55 Å and In at 2.59 Å"}, {"r²SCAN_wavenumber_cm⁻¹": 355, "atom_with_the_largest_share": "P (13%), 4.3 Å from the nearest light atom, with In at 2.49 Å, In at 2.55 Å, In at 2.55 Å and In at 2.59 Å"}], "light_atoms_in_r²SCAN": [{"atom": "O#2", "neighbours_Å": {"P#1": 1.51}, "principal_axes": [{"axis": "-0.58 0.58 -0.58", "force_constant_eV/Å²": 45.3, "own_wavenumber_cm⁻¹": 877, "quartiles_cm⁻¹": [180, 1080, 1080]}, {"axis": "0.75 0.65 -0.10", "force_constant_eV/Å²": 2.95, "own_wavenumber_cm⁻¹": 224, "quartiles_cm⁻¹": [140, 160, 240]}, {"axis": "-0.32 0.49 0.81", "force_constant_eV/Å²": 2.95, "own_wavenumber_cm⁻¹": 224, "quartiles_cm⁻¹": [140, 160, 240]}]}, {"atom": "P#1", "neighbours_Å": {"O#2": 1.51, "P#3": 2.276, "P#4": 2.276, "P#5": 2.277}, "principal_axes": [{"axis": "-0.58 0.58 -0.58", "force_constant_eV/Å²": 51.3, "own_wavenumber_cm⁻¹": 671, "quartiles_cm⁻¹": [170, 360, 1080]}, {"axis": "0.78 0.60 -0.17", "force_constant_eV/Å²": 13.7, "own_wavenumber_cm⁻¹": 347, "quartiles_cm⁻¹": [160, 410, 410]}, {"axis": "-0.25 0.55 0.80", "force_constant_eV/Å²": 13.7, "own_wavenumber_cm⁻¹": 347, "quartiles_cm⁻¹": [160, 410, 410]}]}], "bonds_by_method_with_64_sites_and_one_k_point_Å": {"P#1–O#2": {"r²SCAN": 1.511, "HSE06": 1.504, "PBEsol": 1.519, "RPBE": 1.534}}, "host_crystal": {"primitive_cell_Å": ["2.9534 -2.9534 0.0000", "-2.9534 0.0000 -2.9533", "2.9534 2.9534 0.0000"], "supercell_matrices": {"64 sites": [[-2, -4, -2], [-2, 0, 2], [-2, 0, -2]]}}, "run_times": ["r²SCAN relaxation, force constants and local modes, in VASP, in the small cell, on a 2×2×2 k-mesh (64 atoms): 25,484 s on 32 vCPUs (AMD EPYC).", "r²SCAN relaxation and displacements, in VASP, in the small cell (64 atoms): 2,337 s on 16 vCPUs (AMD EPYC).", "HSE06 relaxation and displacements, in VASP, in the small cell (64 atoms): 4,622 s on 32 vCPUs (Intel Xeon).", "PBEsol relaxation and displacements, in VASP, in the small cell (64 atoms): 1,085 s on 16 vCPUs (AMD EPYC).", "RPBE relaxation and displacements, in VASP, in the small cell (64 atoms): 734 s on 16 vCPUs (AMD EPYC).", "r²SCAN single point at another spin, in VASP, in the small cell (64 atoms): 241 s on 16 vCPUs (AMD EPYC)."]}